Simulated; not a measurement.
{"series": "Tensile strength of grain boundaries in Ir (fcc): symmetric tilt about [11-2]", "what_changes": "the tilt angle, which is 0° on (1-10)", "about": "These values are gathered from the members' own records, and the series may have further members that aren't given here. A pair of members is compared in the methods that have both. The methods disagree on it if two put it in opposite orders, each by more than any stated margin, and it's otherwise too close to tell if one is within that margin. Signs are counted likewise. A percentage is null where the mean size is within the margin. Agreement between methods doesn't show that they're right.", "quantities": [{"quantity": "the ideal tensile strength, in GPa", "methods_and_checks": ["Plane-wave PAW DFT in VASP 6.6.1 (our patched build, which its runs name), at 0 K, without vibrations or spin–orbit coupling. A periodic bicrystal is stretched along its boundaries' normal, with its width held at the bulk's and no shear strain, and its atoms are relaxed at each step. The strength is the highest normal stress on that path. r²SCAN, PBEsol and RPBE each have a path of their own, on their own lattice and with their own random shaking. The cell is too small for a crack or a dislocation to start locally, so this is an ideal strength, far above a real one. In our tests, other shaking and a finer k-mesh changed 15 strengths of six boundaries by a median 2%, but one by over 10% (Cu with Bi), and moved Cu's stresses before the peak by up to 9% of its strength, and Al's by about 5%. Merely rerunning an Ir boundary that rearranges changed its strength by up to 12%. Doubling the cell's narrow side lowered the strength of Mo's Σ5 (310) by 11%, and made the Σ3 (111) of Mo and W give way sooner too, but didn't change that of NiAl's Σ5 (310). A second code, our DFT code, with the unstretched cell's height and shear relaxed, gave seven r²SCAN strengths from 5% lower to 0.5% higher. Ideal strengths of grain boundaries have no lab check, as real ones fail from flaws at far lower stresses."], "members": [{"member": "63°, Σ11 (113)[1-10] symmetric tilt boundary", "note": "In r²SCAN, the boundary has a step that didn't converge, so its highest stress is less sure. In r²SCAN, the boundary gave way in part before its highest stress, so that is a rearranged structure's, and may depend much on the steps and the shaking.", "r²SCAN": 39.1, "PBEsol": 40.0, "RPBE": 33.6}, {"member": "102°, Σ5 (210)[001] symmetric tilt boundary", "note": "In r²SCAN and RPBE, the boundary has a step that didn't converge, so its highest stress is less sure. In r²SCAN, PBEsol and RPBE, the boundary gave way in part before its highest stress, so that is a rearranged structure's, and may depend much on the steps and the shaking.", "r²SCAN": 32.1, "PBEsol": 35.9, "RPBE": 27.5}, {"member": "180°, Σ3 (111)[1-10] symmetric tilt boundary", "r²SCAN": 47.9, "PBEsol": 50.3, "RPBE": 42.3}], "agreement": {"margin": 2.5, "all methods": {"on_each_member's_sign": {"agree": 3, "disagree": 0}, "on_each_pair's_order": {"agree": 3, "disagree": 0}}, "PBEsol against r²SCAN": {"on_each_member's_sign": {"agree": 3, "disagree": 0}, "on_each_pair's_order": {"agree": 3, "disagree": 0}, "mean_difference": 2.37, "mean_absolute_difference_as_percent_of_the_mean_size": 6.0, "mean_absolute_difference_in_changes_between_members_as_percent_of_their_mean_size": 18.4}, "RPBE against r²SCAN": {"on_each_member's_sign": {"agree": 3, "disagree": 0}, "on_each_pair's_order": {"agree": 3, "disagree": 0}, "mean_difference": -5.23, "mean_absolute_difference_as_percent_of_the_mean_size": 13.2, "mean_absolute_difference_in_changes_between_members_as_percent_of_their_mean_size": 6.3}}}, {"quantity": "its change from that of the perfect crystal, or of the weaker grain where they differ, in per cent", "methods_and_checks": ["Plane-wave PAW DFT in VASP 6.6.1 (our patched build, which its runs name), at 0 K, without vibrations or spin–orbit coupling. A periodic bicrystal is stretched along its boundaries' normal, with its width held at the bulk's and no shear strain, and its atoms are relaxed at each step. The strength is the highest normal stress on that path. r²SCAN, PBEsol and RPBE each have a path of their own, on their own lattice and with their own random shaking. The cell is too small for a crack or a dislocation to start locally, so this is an ideal strength, far above a real one. In our tests, other shaking and a finer k-mesh changed 15 strengths of six boundaries by a median 2%, but one by over 10% (Cu with Bi), and moved Cu's stresses before the peak by up to 9% of its strength, and Al's by about 5%. Merely rerunning an Ir boundary that rearranges changed its strength by up to 12%. Doubling the cell's narrow side lowered the strength of Mo's Σ5 (310) by 11%, and made the Σ3 (111) of Mo and W give way sooner too, but didn't change that of NiAl's Σ5 (310). A second code, our DFT code, with the unstretched cell's height and shear relaxed, gave seven r²SCAN strengths from 5% lower to 0.5% higher. Ideal strengths of grain boundaries have no lab check, as real ones fail from flaws at far lower stresses."], "members": [{"member": "63°, Σ11 (113)[1-10] symmetric tilt boundary", "note": "In r²SCAN, the boundary has a step that didn't converge, so its highest stress is less sure. In r²SCAN, the boundary gave way in part before its highest stress, so that is a rearranged structure's, and may depend much on the steps and the shaking.", "r²SCAN": -24.6, "PBEsol": -25.4, "RPBE": -25.8}, {"member": "102°, Σ5 (210)[001] symmetric tilt boundary", "note": "In r²SCAN and RPBE, the boundary has a step that didn't converge, so its highest stress is less sure. In r²SCAN, PBEsol and RPBE, the boundary gave way in part before its highest stress, so that is a rearranged structure's, and may depend much on the steps and the shaking.", "r²SCAN": -33.5, "PBEsol": -29.2, "RPBE": -35.3}, {"member": "180°, Σ3 (111)[1-10] symmetric tilt boundary", "r²SCAN": -10.7, "PBEsol": -10.4, "RPBE": -10.1}], "agreement": {"margin": 10.0, "all methods": {"on_each_member's_sign": {"agree": 3, "disagree": 0}, "on_each_pair's_order": {"agree": 2, "disagree": 0, "too_close_to_tell": 1}}, "PBEsol against r²SCAN": {"on_each_member's_sign": {"agree": 3, "disagree": 0}, "on_each_pair's_order": {"agree": 2, "disagree": 0, "too_close_to_tell": 1}, "mean_difference": 1.27, "mean_absolute_difference_as_percent_of_the_mean_size": 7.8, "mean_absolute_difference_in_changes_between_members_as_percent_of_their_mean_size": 22.4}, "RPBE against r²SCAN": {"on_each_member's_sign": {"agree": 3, "disagree": 0}, "on_each_pair's_order": {"agree": 2, "disagree": 0, "too_close_to_tell": 1}, "mean_difference": -0.8, "mean_absolute_difference_as_percent_of_the_mean_size": 5.2, "mean_absolute_difference_in_changes_between_members_as_percent_of_their_mean_size": 10.5}}}]}